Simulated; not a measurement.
{"material": "amorphous Ge₃₂As₁₀Te₅₈", "family": "chalcogenide glasses", "design": {"Ge": 32, "As": 10, "Sb": 0, "Si": 0, "Ga": 0, "chalcogens": {"Te": 100}}, "nominal_atomic_percent": {"Ge": 32, "As": 10, "Te": 58.0}, "method": "One small cell of this glass, which a learned potential quenched from the melt. r²SCAN-D3 in the DFT code relaxed the atoms without spin, in a cell whose volume the potential had set, and HSE06 was run on the result. A gap lies between a cell's highest filled and lowest empty levels at Γ. The gap without tail states leaves about four orbitals per hundred atoms out of each band. The formation energy is from the elements' crystals, with no correction. The quench is many orders of magnitude faster than any real melt's, and the glass has no hydrogen or pores, so a deposited film may be denser or lighter. This composition may crystallise or unmix when it is really melted. In tests r²SCAN-D3 lowered the potential's resting cells by 20 to 75 meV/atom, so the potential's structures are approximate.", "check_against_measurements": "None of these values has been checked against measurements.", "atoms_in_the_cell": {"As": 8, "Ge": 26, "Te": 47}, "shows_crystalline_order": false, "formation_energy_ev_per_atom": 0.077, "r2scan_gap_ev": 0.626, "r2scan_gap_without_tail_states_ev": 1.006, "hse06_gap_ev": 0.892, "hse06_gap_without_tail_states_ev": 1.331, "relaxation": {"converged": true, "steps": 23, "energy_change_ev": -2.694, "largest_force_left_ev_per_angstrom": 0.051}, "structure_from_the_learned_potential": {"cubic_cell_side_angstrom": 13.903, "positions_angstrom": {"As": [[7.837, 9.023, 5.844], [6.125, 10.126, 7.299], [2.067, 5.711, 6.753], [12.724, 2.493, 2.58], [4.18, 4.182, 1.23], [3.452, 0.719, 0.526], [4.558, 1.996, 2.355], [11.981, 0.261, 3.427]], "Ge": [[9.446, 9.528, 2.085], [9.089, 11.119, 5.325], [11.407, 1.528, 13.432], [2.212, 11.189, 7.99], [8.913, 6.007, 4.719], [1.37, 11.309, 4.152], [7.738, 5.601, 10.618], [6.13, 9.445, 11.375], [13.361, 13.189, 10.366], [1.201, 4.854, 10.19], [8.017, 5.939, 0.468], [4.288, 11.788, 6.77], [10.391, 2.205, 9.629], [0.472, 3.325, 0.251], [7.328, 11.998, 8.409], [3.128, 8.576, 13.725], [13.696, 3.196, 4.732], [5.392, 8.59, 9.125], [10.919, 4.196, 2.586], [9.124, 4.9, 7.434], [6.412, 4.057, 0.144], [9.812, 1.601, 5.462], [12.543, 6.555, 13.054], [12.935, 11.948, 0.461], [2.039, 7.134, 10.96], [2.817, 3.343, 6.926]], "Te": [[13.782, 0.221, 12.816], [8.615, 3.433, 3.648], [13.7, 5.525, 8.116], [10.314, 4.737, 0.068], [9.714, 12.491, 7.43], [6.579, 3.462, 11.535], [3.253, 8.202, 2.405], [11.572, 11.285, 10.662], [9.195, 8.336, 7.998], [10.299, 4.98, 9.964], [12.666, 1.196, 8.712], [9.697, 0.629, 11.587], [7.501, 11.261, 1.678], [4.199, 6.619, 12.34], [10.673, 13.375, 1.263], [7.665, 11.536, 10.929], [0.728, 8.804, 12.606], [11.151, 10.269, 3.975], [6.268, 6.173, 8.501], [5.393, 5.238, 4.278], [11.042, 9.215, 0.109], [5.546, 13.843, 7.774], [13.191, 4.01, 11.785], [7.686, 12.823, 3.936], [0.274, 5.833, 1.148], [12.841, 9.034, 9.717], [11.409, 6.43, 3.826], [1.979, 12.557, 10.153], [2.878, 2.964, 9.491], [0.694, 9.047, 3.021], [5.643, 0.117, 13.162], [11.547, 3.518, 6.293], [11.759, 8.811, 7.114], [0.13, 11.447, 6.443], [7.729, 7.47, 2.586], [2.759, 8.601, 8.782], [5.254, 3.063, 6.01], [8.364, 2.265, 7.826], [2.99, 2.985, 13.052], [3.921, 11.854, 4.212], [7.044, 1.64, 1.24], [0.479, 13.22, 2.538], [4.481, 10.657, 13.052], [4.445, 7.412, 5.586], [1.176, 5.362, 4.321], [8.068, 7.668, 12.275], [1.417, 1.471, 5.771]]}}, "structure_relaxed_by_dft": {"cubic_cell_side_angstrom": 13.903, "positions_angstrom": {"As": [[7.4, 9.114, 5.543], [5.932, 10.274, 7.131], [2.112, 5.689, 7.144], [12.801, 2.731, 2.93], [4.222, 4.14, 1.585], [4.024, 0.773, 0.392], [4.989, 1.927, 2.423], [12.318, 0.44, 3.788]], "Ge": [[9.368, 9.559, 1.859], [8.803, 11.105, 5.133], [11.645, 1.313, 13.546], [2.176, 11.448, 7.67], [8.631, 5.925, 5.394], [1.27, 11.269, 3.993], [7.309, 6.155, 10.681], [5.697, 9.919, 11.029], [13.341, 12.825, 10.493], [1.443, 4.471, 10.468], [8.757, 6.726, 0.097], [4.233, 11.966, 6.35], [10.804, 2.039, 10.058], [0.641, 2.902, 0.393], [7.169, 12.181, 8.071], [2.955, 8.451, 13.5], [13.756, 3.54, 5.019], [4.884, 8.858, 8.875], [10.718, 4.107, 3.015], [9.436, 4.491, 7.501], [6.65, 4.614, 0.588], [9.956, 1.374, 5.709], [12.541, 5.893, 13.283], [12.774, 11.965, 0.799], [2.519, 6.731, 10.689], [2.973, 3.365, 7.096]], "Te": [[0.068, 13.707, 12.906], [8.504, 3.176, 4.115], [13.795, 5.305, 8.536], [10.244, 4.411, 0.447], [9.651, 12.119, 7.386], [6.66, 3.832, 11.898], [3.06, 8.271, 2.184], [11.439, 11.069, 10.824], [8.979, 7.977, 7.51], [9.845, 5.622, 9.885], [12.83, 0.759, 8.781], [9.93, 0.151, 11.841], [7.909, 11.623, 1.097], [4.402, 6.494, 12.636], [10.728, 13.628, 1.786], [6.501, 12.371, 10.536], [0.679, 8.094, 12.195], [10.892, 10.239, 3.875], [5.826, 6.468, 8.475], [5.414, 5.327, 4.108], [10.935, 8.57, 0.099], [5.836, 0.091, 6.721], [13.29, 3.479, 11.901], [7.323, 12.697, 3.61], [0.366, 5.432, 1.34], [12.712, 8.914, 9.632], [11.15, 6.214, 4.444], [1.946, 12.094, 10.148], [3.136, 2.629, 9.576], [0.515, 9.115, 2.679], [6.308, 0.726, 12.973], [11.729, 3.18, 6.795], [11.614, 8.789, 7.061], [0.036, 11.738, 6.236], [7.721, 7.623, 2.401], [2.468, 8.853, 7.835], [5.474, 3.493, 6.169], [8.647, 1.965, 8.062], [3.155, 3.026, 13.182], [3.867, 11.562, 3.844], [7.505, 2.016, 1.334], [0.594, 13.365, 2.497], [4.261, 10.672, 13.043], [4.089, 7.452, 5.374], [1.135, 5.786, 4.753], [7.871, 8.596, 11.578], [1.625, 1.725, 5.587]]}}, "run_times": ["a learned potential's quench at 0.5 K/ps in LAMMPS, 4 melts to a run, 4 runs (400 atoms): 4,160 to 6,607 s each on 4 vCPUs (AMD EPYC, Intel Xeon).", "a learned potential's quench of 6 small cells in LAMMPS (81 atoms): 274 s on 4 vCPUs (AMD EPYC).", "r²SCAN-D3 relaxation, 6 runs (79 to 81 atoms): 197 to 594 s each on 16 vCPUs (AMD EPYC, Intel Xeon).", "r²SCAN-D3 single point, 6 runs (79 to 81 atoms): 8 to 18 s each on 16 vCPUs (AMD EPYC, Intel Xeon).", "HSE06 single point, 6 runs (79 to 81 atoms): 29 to 59 s each on 16 vCPUs (AMD EPYC)."]}